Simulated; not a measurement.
{"formula": "Bi2TaO5F", "space_group": "Pca2_1", "property": "Bader charges", "method": {"name": "r²SCAN, with Bader's analysis of the density", "program": "our DFT code", "known_error": "In our tests on over 100 crystals, our DFT code's and VASP's mean charges of an element differed by 0.01 e in the median, and by about 0.3 e at most, in perchlorates, where our DFT code's match a calculation with all the electrons."}, "notes": ["Sites are numbered by element in the order of the structure's list, and are given only where an element's atoms differ by 0.05 e or more.", "A Bader charge is not an oxidation state: in a salt it's usually smaller, and in an alloy it also counts how the atoms share the space.", "Our own script averages the atoms' charges, and gives any maximum of the density on a bond between two like atoms of a non-metal or metalloid to those atoms.", "The values leave out spin–orbit coupling.", "The remaining notes are on the crystal's structure and ground state.", "With spin–orbit coupling a gap in r²SCAN is usually too narrow, so it needn't be nearer the real one than the gap without."], "caution": "The crystal's structure or ground state is in some doubt; see the notes after the results.", "values": {"mean_charges_e": {"Bi": 2.02, "Ta": 3.03, "O": -1.25, "F": -0.82}, "charges_of_unlike_sites_e": {"Bi1": 2.06, "Bi2": 1.99, "O1": -1.25, "O2": -1.28, "O3": -1.27, "O4": -1.23, "O5": -1.22}, "mean_basin_volumes_Å3": {"Bi": 18.1, "Ta": 9.1, "O": 13.1, "F": 11.6}}, "structure": {"cell": {"a": 5.419, "b": 16.656, "c": 5.422}, "sites": [["Bi", "4a", 0.0014, 0.0759, 0], ["Bi", "4a", 0.0253, 0.577, 0.4605], ["Ta", "4a", 0.0077, 0.7506, 0.006], ["O", "4a", 0.0737, 0.6408, 0.0214], ["O", "4a", 0.2186, 0.7833, 0.2896], ["O", "4a", 0.2207, 0.2487, 0.2289], ["O", "4a", 0.2402, 0.5007, 0.7285], ["O", "4a", 0.2487, 0.9964, 0.7543], ["F", "4a", 0.0479, 0.1203, 0.5054]], "relaxed_in": "r²SCAN", "starting_structure": "a guess, made by putting other elements into another crystal's structure, and relaxing or resizing it with learned potentials"}, "ground_state": {"method": "r²SCAN", "program": "our DFT code", "energy_above_hull_meV_per_atom": 0, "magnetic_order": "none"}, "notes_on_the_results": {"notes": ["The remaining notes are on the crystal's structure and ground state.", "The ground state's band edges weren't searched for again with spin–orbit coupling, so its gap with that may be too wide.", "Without spin–orbit coupling, a wide gap in r²SCAN of an oxide of Bi is typically within about 10% of the measured edge of absorption."]}, "run_times": {"this_property": ["Our DFT code, r²SCAN single point with Bader charges (36 atoms, 100 k-points): 29 s on 16 vCPUs (AMD EPYC)."]}}